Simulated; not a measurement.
{"film": "amorphous InGaZnO₄", "defect": "one H in an oxygen vacancy", "series": "Single H atoms in oxygen vacancies in amorphous InGaZnO₄, from site to site", "method": "Plane-wave PAW DFT in our DFT code, at the one k-point (¼, ¼, ¼) and at the film's own fixed lattice. r²SCAN found the structures, with the middle of a smooth cutoff at 330 eV in the searches and then at 540 eV. HSE06, DD-PBE0 and HISS are single points at those structures, at 510 eV. DD-PBE0 has 1/ε∞ = 0.276 of exact exchange, by the film's calculated ε∞, and HISS is a double range-separated hybrid. An even number of electrons was relaxed without spin, and then tested for a lower magnetic state in r²SCAN, but in the hybrids only at saddles with a narrow gap. \"HSE06, relaxed\" is no single point, but has each structure converged again in HSE06. At each charge DFT relaxed starting structures about the site, and for a full shell that stayed there a learned potential proposed more. The lowest form at the site was taken, which needn't be the lowest in the cell. Where hops were searched, it then settled, step by step, into any lower minimum that it reaches with its electrons kept, either over less than 0.2 eV or, if that minimum is no hop away, by a way no higher than its lowest hop. Values are for the settled form unless they say otherwise. Only forms with the H on metal were searched, and a hydroxyl beside trapped electrons may lie lower. Further electrons count as the defect's if a metal within 4.2 Å of the H has a good share of them, so their trap may be a new bond beside it. Some starts at −1 moved metals or an O by 1 to 3 Å to make room for one, and how fast such a form arises is unknown. The learned potential followed up only the first round of those starts, and only where that gave a new or lower form. A hop moves an O or H by over 1.5 Å to another site, or changes what an H is bonded to. It keeps any trapped electrons at every minimum and saddle on its way, and in r²SCAN has a barrier back of at least 0.15 eV. Its barrier is r²SCAN's highest saddle over the start, with no zero-point energy or correction for images. Where it has several, those within 0.1 eV of that one were tested too, and some lower ones, as where its prefactor is large. Its rate adds the waiting time over any of them that lengthens the wait by a quarter or more in some method. An untested one may still be the slowest. A rate is along that one way, and counts no time in any minimum but the start. A hop's end may fall further. A single hop may be undone, so these aren't the activation energies of diffusion. Climbing-image nudged elastic bands (NEBs) ran towards the likeliest neighbouring minima. A saddle was sought at each hump, and any that converged was relaxed down both sides, until saddles, or NEBs with no hump, joined the two ends, or a few rounds had run. The lowest hops found are given, with each sort of end in turn. Rates are from harmonic transition-state theory with quantum modes and no thermal expansion, times Skodje and Truhlar's tunnelling factor for a parabolic barrier. A prefactor is one saddle's rate divided by exp(−barrier/kT), so it includes the zero-point energy, which the barrier leaves out. Every method's rate has r²SCAN's prefactor, in which any other mode within 15 cm⁻¹ of zero counts as 15. The modes are the whole cell's, at the lower cutoff. Structures and charges are r²SCAN's. In, Ga and Zn count as bonded to O within 2.65, 2.35 and 2.5 Å, and to H within 2.45, 2.2 and 2.25. A bond to O is broken or made if it passes that by 0.15 Å on both sides. Coordinates are in Å from the O, the vacant site, the H or the middle of two H.", "film's_making": "The film is modelled by 8 cubic, periodic and stoichiometric cells of 168 atoms, with no surface and no hydrogen of their own. A learned potential cooled each from a melt, at 10 K/ps from 1,900 to 700 K, at no pressure. r²SCAN relaxed the cells to zero pressure, though a cube keeps a shear stress of about 1 GPa, and aged them: it put a vacancy (neutral, and +2) or a proton at each O, or a hydride beside each metal atom, relaxed, undid that and relaxed again, and kept any form that was over 0.04 eV lower with no O–O or metal–metal bond. A wider search can still find lower ones. A sputtered or ALD film isn't made so, and its structure may differ.", "known_errors": "At 34 sites r²SCAN's search was repeated with twice the effort and another seed. Of their 50 lowest barriers, 37 stayed within 0.05 eV. The rest moved by a median of 24%, and three several-fold, mostly as the defect began in another form. At the full cutoff and with opposite finite differences, 12 hops' r²SCAN prefactors moved by 0.08 of a decade (root mean square; 20%), but the harmonic approximation itself wasn't tested. Converged again in cells eight times as large, in r²SCAN at the lower cutoff, 61 barriers moved by 0.10 eV (root mean square; 12% of their mean), and most where the defect rearranges the film widely. Nine more had saddles whose filled level lay over r²SCAN's conduction edge or within 0.3 eV of it, and at least four of those ionised. Even with their electrons kept at the defect, the nine fell by 25% on average (17% in HSE06 at those structures), and two by over 75%. At the same structures, 31 r²SCAN barriers differed in VASP by 0.05 eV (root mean square; 6%). Against the RPA at the same structures, 36 barriers of defects with H were on average 12% lower in r²SCAN, and 7 to 8% in HSE06 and DD-PBE0, while HISS's scattered by 12%. For 24 of bare vacancies, the root mean square difference was 5% in HSE06 and DD-PBE0, 10% in r²SCAN and 14% in HISS.", "lab_check": "We found no measured barrier or rate that is known to be this defect's, so these values are unchecked. Models of films' anneals and transistors' drift that were built on like calculations have missed their tests against measurements.", "cell": {"atoms": "In24 Ga24 Zn24 O96", "side_Å": 12.84, "film's_density_g/cm³": 5.84}, "site": "cell 5, site 102 (In2GaZn), an O that was chosen at random, apart from its cell's others", "charges": [{"charge": "+1", "start": {"vacant_O_site_in_the_perfect_film": {"its_metals_(and_how_many_O_each_has)": "Zn at 1.97 Å (4 O), Ga at 2.01 Å (6 O), In at 2.11 Å (5 O), In at 2.54 Å (5 O)", "Bader_charge_e": -1.3, "electron's_potential_energy_over_the_mean_at_O_eV": 0.4}, "hydrogen_is": "H on metal", "hydrogen": [{"nearest_O_Å": 2.758, "its_metals": "Zn at 1.76 Å (3 O), In at 1.89 Å (4 O)", "Bader_charge_e": -0.47}]}, "search": "36 relaxations at neighbouring places, 21 NEBs and 28 saddles", "hops": [{"hop": "from H on metal to a hydroxyl", "saddles_on_the_way": 1, "H_moves_Å": [3.44], "film's_change": {"furthest_move": "In by 0.48 Å", "bonds_broken": "1 Ga–O", "bonds_made": "1 Ga–O"}, "saddle": {"its_unstable_mode_moves_most": "H", "hydrogen": [{"nearest_O_Å": 1.424, "next_O_Å": 2.65, "between_those_O_Å": 3.25, "nearest_O's_metals": "Ga at 1.89 Å (5 O), In at 2.10 Å (4 O), Zn at 2.48 Å (5 O)", "its_metals": "Zn at 1.91 Å (3 O), In at 2.00 Å (4 O)", "Bader_charge_e": -0.04}], "atoms_within_3.5_Å_of_the_moving_H_xyz": "H 0.00 0.00 0.00; O -0.97 -0.96 0.41; Zn 1.70 0.15 -0.84; In -0.19 1.98 0.24; Ga -0.34 -0.65 2.18; O 1.11 -1.21 -2.08; In -2.63 -0.02 -0.45; O -1.00 1.08 2.33; Zn -0.63 -2.14 -1.74; O -2.22 1.91 -0.20; O 1.48 -0.40 2.60; O 3.13 -0.31 0.47; O -0.08 2.67 -1.79; O -2.15 -1.00 -2.29; O 0.41 -2.68 1.96; Ga 2.77 0.78 1.93", "imaginary_wavenumber_cm⁻¹": 1177}, "end": {"hydrogen_is": "a hydroxyl", "hydrogen": [{"nearest_O_Å": 0.966, "next_O_Å": 2.58, "between_those_O_Å": 3.34, "nearest_O's_metals": "Ga at 2.03 Å (5 O), In at 2.22 Å (4 O), Zn at 2.45 Å (5 O)", "Bader_charge_e": 0.55}], "trapped_electrons": {"of_the_highest_filled_level": "In with 4 O has 22% (and gains 0.71 e), Zn with 3 O has 17% (and gains 0.38 e)", "closest_of_those_metals": "In–Zn at 2.64 Å, against 3.27 in the perfect film"}}, "end_over_the_start_eV": {"r²SCAN": 0.24, "HSE06": 0.22, "DD-PBE0": 0.26, "HISS": 0.42, "HSE06, relaxed": 0.22}, "barrier_eV": {"r²SCAN": 1.25, "HSE06": 1.27, "DD-PBE0": 1.3, "HISS": 1.44, "HSE06, relaxed": 1.27}, "barrier's_range_across_methods": {"eV": 0.19, "percent_of_their_mean": 15}, "zero-point_change_eV": -0.04, "rates": {"100 °C": {"prefactor_THz": 79.0, "log10_of_the_rate_per_second": {"r²SCAN": -3.0, "HSE06": -3.3, "DD-PBE0": -3.7, "HISS": -5.6, "HSE06, relaxed": -3.3}, "range_in_decades": 2.6, "H's_rate_over_D's": 3.0}, "250 °C": {"prefactor_THz": 38.0, "log10_of_the_rate_per_second": {"r²SCAN": 1.6, "HSE06": 1.3, "DD-PBE0": 1.0, "HISS": -0.3, "HSE06, relaxed": 1.3}, "range_in_decades": 1.9, "H's_rate_over_D's": 2.0}, "400 °C": {"prefactor_THz": 29.0, "log10_of_the_rate_per_second": {"r²SCAN": 4.1, "HSE06": 3.9, "DD-PBE0": 3.7, "HISS": 2.7, "HSE06, relaxed": 3.9}, "range_in_decades": 1.4, "H's_rate_over_D's": 1.7}}}, {"hop": "from H on metal to a hydroxyl", "saddles_on_the_way": 1, "H_moves_Å": [2.58], "film's_change": {"furthest_move": "O by 0.61 Å", "move_over_0.5_Å": "1 O", "bonds_broken": "1 Zn–O"}, "saddle": {"its_unstable_mode_moves_most": "H", "hydrogen": [{"nearest_O_Å": 1.436, "next_O_Å": 2.72, "between_those_O_Å": 3.71, "nearest_O's_metals": "Ga at 1.81 Å (4 O), Zn at 1.93 Å (4 O), In at 2.45 Å (4 O)", "its_metals": "Zn at 1.81 Å (3 O), In at 1.91 Å (4 O)", "Bader_charge_e": -0.07}], "atoms_within_3.5_Å_of_the_moving_H_xyz": "H 0.00 0.00 0.00; O -0.36 1.14 -0.79; Zn 1.52 -0.97 0.21; In -0.45 0.87 1.64; Ga 1.09 1.05 -1.89; O 0.96 -2.32 -1.06; O 2.58 0.59 -0.79; O -2.44 0.69 1.14; Zn -1.87 1.80 -1.79; In -2.77 -1.28 0.84; O -2.25 -2.05 -1.11; O 0.07 2.83 1.98; O 2.27 1.32 2.27; Zn -0.78 -3.29 -0.85", "imaginary_wavenumber_cm⁻¹": 1245}, "end": {"hydrogen_is": "a hydroxyl", "hydrogen": [{"nearest_O_Å": 0.989, "next_O_Å": 1.97, "between_those_O_Å": 2.94, "nearest_O's_metals": "Ga at 1.86 Å (4 O), Zn at 2.00 Å (4 O), In at 2.55 Å (4 O)", "Bader_charge_e": 0.61}], "trapped_electrons": {"of_the_highest_filled_level": "In with 4 O has 23% (and gains 0.76 e), Zn with 3 O has 18% (and gains 0.36 e)", "closest_of_those_metals": "In–Zn at 2.71 Å, against 3.27 in the perfect film"}}, "end_over_the_start_eV": {"r²SCAN": 0.22, "HSE06": 0.15, "DD-PBE0": 0.17, "HISS": 0.3, "HSE06, relaxed": 0.15}, "barrier_eV": {"r²SCAN": 1.48, "HSE06": 1.53, "DD-PBE0": 1.57, "HISS": 1.76, "HSE06, relaxed": 1.52}, "barrier's_range_across_methods": {"eV": 0.28, "percent_of_their_mean": 18}, "zero-point_change_eV": -0.06, "rates": {"100 °C": {"prefactor_THz": 200.0, "log10_of_the_rate_per_second": {"r²SCAN": -5.7, "HSE06": -6.3, "DD-PBE0": -6.9, "HISS": -9.5, "HSE06, relaxed": -6.3}, "range_in_decades": 3.8, "H's_rate_over_D's": 3.3}, "250 °C": {"prefactor_THz": 79.0, "log10_of_the_rate_per_second": {"r²SCAN": -0.4, "HSE06": -0.8, "DD-PBE0": -1.2, "HISS": -3.1, "HSE06, relaxed": -0.8}, "range_in_decades": 2.7, "H's_rate_over_D's": 2.0}, "400 °C": {"prefactor_THz": 56.0, "log10_of_the_rate_per_second": {"r²SCAN": 2.7, "HSE06": 2.3, "DD-PBE0": 2.0, "HISS": 0.6, "HSE06, relaxed": 2.3}, "range_in_decades": 2.1, "H's_rate_over_D's": 1.7}}}, {"hop": "H moves among the metals", "saddles_on_the_way": 1, "H_moves_Å": [3.9], "film's_change": {"furthest_move": "In by 0.71 Å", "move_over_0.5_Å": "1 In, 1 O and 1 Zn", "bonds_made": "1 In–O"}, "saddle": {"its_unstable_mode_moves_most": "H", "hydrogen": [{"nearest_O_Å": 2.291, "its_metals": "Zn at 1.65 Å (3 O), Ga at 2.07 Å (4 O), Zn at 2.17 Å (5 O)", "Bader_charge_e": -0.4}], "atoms_within_3.5_Å_of_the_moving_H_xyz": "H 0.00 0.00 0.00; Zn 0.09 -0.19 1.63; Ga -0.97 1.82 0.16; Zn 0.27 -0.01 -2.15; O 0.70 1.79 1.25; O -1.31 1.14 -1.53; O -1.18 -1.70 1.06; Ga 0.22 -2.47 0.14; O 2.06 0.64 -1.40; O -0.08 -2.04 -1.72; Zn 1.60 2.28 -0.45; O 2.03 -2.20 0.39; O -2.36 1.99 1.35; In 3.37 -0.73 -0.35; O 0.91 -0.53 3.33", "imaginary_wavenumber_cm⁻¹": 228}, "end": {"hydrogen_is": "H on metal", "hydrogen": [{"nearest_O_Å": 2.269, "its_metals": "Zn at 1.66 Å (3 O), Ga at 1.77 Å (4 O)", "Bader_charge_e": -0.45}]}, "end_over_the_start_eV": {"r²SCAN": 2.07, "HSE06": 2.14, "DD-PBE0": 2.16, "HISS": 2.27, "HSE06, relaxed": 2.14}, "barrier_eV": {"r²SCAN": 2.45, "HSE06": 2.58, "DD-PBE0": 2.61, "HISS": 2.8, "HSE06, relaxed": 2.57}, "barrier's_range_across_methods": {"eV": 0.35, "percent_of_their_mean": 14}, "zero-point_change_eV": -0.03, "rates": {"100 °C": {"prefactor_THz": 22.0, "log10_of_the_rate_per_second": {"r²SCAN": -19.7, "HSE06": -21.4, "DD-PBE0": -21.9, "HISS": -24.4, "HSE06, relaxed": -21.4}, "range_in_decades": 4.8, "H's_rate_over_D's": 1.2}, "250 °C": {"prefactor_THz": 21.0, "log10_of_the_rate_per_second": {"r²SCAN": -10.2, "HSE06": -11.5, "DD-PBE0": -11.9, "HISS": -13.6, "HSE06, relaxed": -11.4}, "range_in_decades": 3.4, "H's_rate_over_D's": 1.1}, "400 °C": {"prefactor_THz": 20.0, "log10_of_the_rate_per_second": {"r²SCAN": -5.0, "HSE06": -6.0, "DD-PBE0": -6.3, "HISS": -7.6, "HSE06, relaxed": -5.9}, "range_in_decades": 2.6, "H's_rate_over_D's": 1.1}}}]}], "note_on_the_runs": "A run of rough relaxations has up to four, with the time of all and the steps of the longest.", "run_times": ["rough r²SCAN relaxations of a search, in our DFT code, 9 runs (168 atoms): 296 to 498 s each on 8 vCPUs (AMD EPYC).", "rough r²SCAN bands, with their saddles and descents, in our DFT code, 21 runs (168 atoms): 199 to 2,344 s each on 8 vCPUs (AMD EPYC, Intel Xeon).", "r²SCAN saddle search and single point, in our DFT code, 3 runs (168 atoms): 277 to 288 s each on 8 vCPUs (AMD EPYC).", "single points in HSE06, DD-PBE0, HISS, with the search for lower states, in our DFT code, 4 runs (168 atoms): 38 to 55 s each on one H200.", "HSE06 saddle search and single point, in our DFT code (168 atoms): 28 s on one H100.", "r²SCAN relaxation and single point, in our DFT code, 3 runs (168 atoms): 177 to 238 s each on 8 vCPUs (AMD EPYC).", "HSE06 relaxation and single point, in our DFT code, 3 runs (168 atoms): 21 to 25 s each on one H200.", "the whole cell's rough r²SCAN force constants, by finite differences, in our DFT code, 3 runs (168 atoms): 166 to 177 s each on one H200.", "the whole cell's rough r²SCAN force constants, by finite differences, in our DFT code (168 atoms): 180 s on one H100.", "HSE06 saddle search and single point, in our DFT code, 2 runs (168 atoms): 31 to 32 s each on one H200.", "single points in HSE06, DD-PBE0, HISS, with the search for lower states, in our DFT code, 2 runs (168 atoms): 41 to 97 s each on one H100."]}